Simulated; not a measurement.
{"material": "I-42d CuPN₂(101) on Pa-3 ZnSe₂(100)", "family": "junctions of semiconductors and insulators", "design": {"substrate": "ZnSe2", "film": "CuPN2", "fit": 1}, "method": "One abrupt interface between two stoichiometric slabs in vacuum, at 0 K, with the film strained to the substrate. Indices are on the axes of each space group's standard setting. Each crystal was relaxed beforehand in r²SCAN+rVV10 in VASP. The learned potential PET-MAD ranked its faces and endings, and with D3 chose the arrangement, and but for magnetic metals and some other magnets set the film's thinning and inner displacements and each slab's far face, which DFT holds as they are. r²SCAN+rVV10 in our DFT code (PAW, 480 eV, dipole correction) relaxed up to 6 Å on each side of the interface, and the same atoms of each slab alone, for up to three pairs of endings. The values are those of the pair with the highest work of separation less the cost of its two cuts, which is the potential's less what the bare slabs gain in DFT. Band edges are those of the unstrained bulk crystals in HSE06, plus any spin–orbit shift from r²SCAN in VASP, lined up by the atoms' potentials in each slab's middle, and followed to the interface along any field there.", "check_against_measurements": {"summary": "The valence offsets were compared with published measurements on 103 pairs, whatever face was measured, and the conduction offsets on 40, many of them derived from measured gaps. They were 0.91 and 0.93 eV off (root mean square). Half of the valence offsets were within 0.38 eV, but 19 missed by over 1 eV, and the worst by 3.9 eV. Sorted afterwards, those with a face that is said to be made neutral by a partly filled plane, or with a warning of a field, did no better than predicting no change, and those with a gap of over 6 eV were about 1.2 eV off. The work and the dipole are unchecked. About a fifth of the library was added after this comparison: most of its magnets, ordered alloys and semimetals, every crystal of over 24 atoms, and those with Pr, Nd or a noble gas.", "properties": {"valence offset": {"bar": "missed, with a mean error in a change of 0.92 eV, against a bar of 0.35 and 1.76 for predicting no change", "least_change_taken_as_resolved": "0.95 eV"}, "conduction offset": {"bar": "missed, with a mean error in a change of 0.70 eV, against a bar of 0.35 and 1.42 for predicting no change", "least_change_taken_as_resolved": "0.95 eV"}}}, "known_limit": "Our DFT code often warns that a k-mesh, which is shifted off Γ, lacks the crystal's symmetry. For 107 bulk crystals with that warning, the HSE06 gaps were within 0.1 eV of VASP's. Its effect on the slabs is untested.", "warnings": ["Nothing tests how far the two crystals would react in time, or whether this interface could be grown. Other faces, endings or oxygen contents can give very different values."], "caution": "Some of these results are doubtful; see the notes after them.", "substrate": {"formula": "ZnSe2", "space_group": "Pa-3", "lattice_lengths_A": [6.28, 6.28, 6.28], "face": "(100)", "cells_in_the_ending": 1, "outer_planes_before_relaxing": "Se₂, Zn₂ at 0.7 Å, Se₂ at 1.4 Å", "on_the_relaxed_bare_face": "each element's outermost atom lies at a depth of 0.0 Å for Se and 1.0 Å for Zn", "hse06_gap_eV": 1.65, "r2scan_rvv10_gap_without_spin_orbit_coupling_eV": 1.12, "spin_orbit_coupling_included": true, "bare_ionisation_energy_eV": 5.35, "bare_electron_affinity_eV": 3.7}, "film": {"formula": "CuPN2", "space_group": "I-42d", "lattice_lengths_A": [4.45, 4.45, 7.667], "face": "(101)", "cells_in_the_ending": 2, "outer_planes_before_relaxing": "Cu, N at 0.5 Å, Cu at 1.0 Å, P₂N₂ at 1.8 Å", "on_the_relaxed_bare_face": "each element's outermost atom lies at a depth of 0.0 Å for Cu, 0.2 Å for N and 1.5 Å for P", "note": "The lattice lengths are the unstrained crystal's, and the bare levels the strained film's.", "hse06_gap_eV": 3.29, "r2scan_rvv10_gap_without_spin_orbit_coupling_eV": 2.12, "spin_orbit_coupling_included": true, "bare_ionisation_energy_eV": 6.35, "bare_electron_affinity_eV": 3.06}, "fit": "4 cells of CuPN₂(101) on 2 of ZnSe₂(100), with [10-1] along [011], in 78.9 Å² and 256 atoms; the film is strained by +0.2% and −0.2% in the plane and +0.1% along its normal", "values": {"valence_offset_eV": -1.05, "conduction_offset_eV": 0.58, "work_of_separation_J_per_m2": 1.33, "shortest_distance_across_A": 1.92, "interface_dipole_eV": -0.05, "alignment": "straddling (type I), with the lower conduction edge in ZnSe₂ and the higher valence edge in ZnSe₂"}, "standard_errors": {}, "definitions": {"valence_offset_eV": "The film's valence edge less the substrate's.", "conduction_offset_eV": "The film's conduction edge less the substrate's.", "work_of_separation_J_per_m2": "The energy to part the interface into two relaxed slabs, with the film still strained.", "shortest_distance_across_A": "The shortest distance between an atom of the substrate and one of the film.", "interface_dipole_eV": "How far joining raises the film's levels against the substrate's, from where a common vacuum level puts them."}, "search": ["the learned potential PET-MAD, with D3's dispersion, relaxed 32 placings, and has a work of separation of 1.39 J/m² for this one", "ZnSe₂ ends, before relaxing and in one cell of its face, in Se₂, Zn₂ at 0.7 Å, Se₂ at 1.4 Å", "CuPN₂(101) is made neutral by a partly filled outer plane, and ends, before relaxing and in 2 cells of its face, in Cu, N at 0.5 Å, Cu at 1.0 Å, P₂N₂ at 1.8 Å"], "other_endings": [], "bonding": "shortest distance across 1.92 Å (N–Zn, the film's atom first); contacts within 1.17 times their covalent radii and 0.7 Å of both atoms' shortest: N–Zn 2.5 per nm² at 1.92–2.05 Å, P–Se 2.5 per nm² at 2.21–2.37 Å, Cu–Se 7.6 per nm² at 2.30–2.60 Å, Cu–Zn 1.3 per nm² at 2.74 Å", "structure": {"cell_A": [[6.28, 6.28, 0.0], [-6.28, 6.28, 0.0], [0.0, 0.0, 57.6]], "symbols": "Se Se Zn Zn Se Se Se Se Zn Zn Se Se Se Se Zn Zn Se Se Se Se Zn Zn Se Se Se Se Zn Zn Se Se Se Se Zn Zn Se Se Se Se Zn Zn Se Se Se Se Zn Zn Se Se Se Se Zn Zn Se Se Se Se Zn Zn Se Se Se Se Zn Zn Se Se Se Se Zn Zn Se Se Se Se Zn Zn Se Se Se Se Zn Zn Se Se Se Se Zn Zn Se Se Se Se Zn Zn Se Se Cu N Cu N N P P N N P P N N Cu Cu N N Cu Cu N N P P N N P P N N Cu Cu N N Cu Cu N N P P N N P P N N Cu Cu N N Cu Cu N N P P N N P P N N Cu Cu N N Cu Cu N N P P N N P P N N Cu N Cu Cu N Cu N N P P N N P P N N Cu Cu N N Cu Cu N N P P N N P P N N Cu Cu N N Cu Cu N N P P N N P P N N Cu Cu N N Cu Cu N N P P N N P P N N Cu Cu N N Cu Cu N N P P N N P P N N Cu N Cu", "substrate_atoms": 96, "positions_from_the_learned_potential_A": [[3.84, 3.96, 6.69], [-0.7, 7.1, 6.7], [-0.21, 3.19, 7.66], [-2.92, 6.32, 7.66], [2.44, 2.52, 7.98], [0.7, 5.67, 7.99], [3.85, 5.58, 9.97], [-0.7, 8.72, 9.97], [-6.21, 6.25, 10.49], [3.08, 3.11, 10.49], [-3.83, 6.97, 11.28], [0.69, 3.83, 11.28], [3.82, 3.82, 13.03], [-0.68, 6.96, 13.03], [0.0, 3.14, 13.71], [-3.14, 6.28, 13.71], [2.46, 2.46, 14.4], [0.68, 5.6, 14.4], [3.82, 5.6, 16.17], [-0.68, 8.74, 16.17], [0.0, 0.0, 16.85], [3.14, 3.14, 16.85], [-3.82, 6.96, 17.54], [0.68, 3.82, 17.54], [3.82, 3.82, 19.31], [-0.68, 6.96, 19.31], [0.0, 3.14, 19.99], [-3.14, 6.28, 19.99], [2.46, 2.46, 20.68], [0.68, 5.6, 20.68], [3.82, 5.6, 22.45], [-0.68, 8.74, 22.45], [0.0, 0.0, 23.13], [3.14, 3.14, 23.13], [-3.82, 6.96, 23.82], [0.68, 3.82, 23.82], [3.79, 3.82, 25.59], [-0.72, 6.93, 25.56], [-0.13, 3.13, 26.48], [-3.14, 6.16, 26.42], [2.42, 2.49, 27.01], [0.69, 5.55, 26.87], [3.75, 5.6, 28.74], [-0.57, 8.74, 28.43], [5.84, 6.56, 29.67], [-2.86, 9.48, 29.22], [-2.29, 7.85, 31.0], [0.88, 4.6, 30.91], [-2.44, 3.96, 6.69], [-0.7, 0.82, 6.7], [-0.21, 9.47, 7.66], [3.36, 6.32, 7.66], [2.44, 8.8, 7.98], [-5.58, 5.67, 7.99], [-2.43, 5.58, 9.97], [-0.7, 2.44, 9.97], [0.07, 6.25, 10.49], [3.08, 9.39, 10.49], [2.45, 6.97, 11.28], [0.69, 10.11, 11.28], [-2.46, 3.82, 13.03], [5.6, 6.96, 13.03], [0.0, 9.42, 13.71], [3.14, 6.28, 13.71], [2.46, 8.74, 14.4], [0.68, 11.88, 14.4], [-2.46, 5.6, 16.17], [-0.68, 2.46, 16.17], [0.0, 6.28, 16.85], [-3.14, 3.14, 16.85], [2.46, 6.96, 17.54], [0.68, 10.1, 17.54], [-2.46, 3.82, 19.31], [5.6, 6.96, 19.31], [0.0, 9.42, 19.99], [3.14, 6.28, 19.99], [2.46, 8.74, 20.68], [0.68, 11.88, 20.68], [-2.46, 5.6, 22.45], [-0.68, 2.46, 22.45], [0.0, 6.28, 23.13], [-3.14, 3.14, 23.13], [2.46, 6.96, 23.82], [0.68, 10.1, 23.82], [-2.45, 3.8, 25.52], [-0.65, 0.71, 25.56], [0.11, 9.51, 26.2], [3.21, 6.31, 26.24], [2.49, 8.72, 26.9], [-5.63, 5.67, 27.02], [-2.62, 5.71, 28.79], [-0.67, 2.55, 28.9], [-0.21, 6.18, 29.17], [-3.09, 3.4, 29.49], [2.33, 7.18, 29.81], [0.66, 10.17, 29.86], [0.06, 1.58, 50.91], [-0.3, 3.39, 50.79], [1.55, 3.38, 50.08], [-2.64, 3.53, 49.45], [2.09, 5.19, 49.48], [-0.99, 3.63, 49.38], [3.77, 5.23, 49.48], [4.16, 6.73, 48.79], [-0.56, 5.2, 48.84], [-0.62, 0.89, 48.38], [0.98, 5.65, 48.4], [-0.55, 2.54, 48.13], [1.02, 7.27, 48.13], [1.35, 2.86, 47.44], [2.92, 7.57, 47.5], [2.88, 9.58, 46.91], [1.29, 4.87, 46.92], [-1.4, 3.24, 46.45], [3.3, 4.78, 46.46], [-1.08, 5.13, 45.65], [3.63, 6.7, 45.65], [0.57, 5.2, 45.5], [5.28, 6.77, 45.5], [-0.56, 2.0, 45.0], [1.01, 6.71, 45.0], [0.96, 2.45, 44.52], [2.53, 7.16, 44.52], [1.04, 4.09, 44.37], [2.61, 8.8, 44.37], [2.92, 4.42, 43.55], [-1.79, 2.85, 43.55], [-1.83, 4.88, 43.08], [2.88, 6.45, 43.08], [0.19, 4.81, 42.61], [4.9, 6.38, 42.61], [0.51, 6.7, 41.79], [-1.06, 1.99, 41.79], [2.15, 6.78, 41.64], [0.58, 2.07, 41.64], [1.02, 3.58, 41.14], [2.59, 8.29, 41.14], [2.54, 4.03, 40.67], [-2.17, 2.46, 40.67], [2.62, 5.67, 40.52], [-2.09, 4.1, 40.52], [4.51, 6.0, 39.7], [-0.2, 4.43, 39.7], [-0.25, 6.46, 39.23], [4.46, 8.03, 39.23], [1.77, 6.39, 38.76], [0.2, 1.68, 38.76], [2.09, 8.28, 37.94], [0.52, 3.57, 37.94], [3.73, 8.36, 37.78], [2.16, 3.65, 37.78], [2.61, 5.16, 37.29], [-2.1, 3.59, 37.29], [4.12, 5.61, 36.79], [-0.59, 4.05, 36.83], [4.19, 7.25, 36.65], [-0.51, 5.68, 36.67], [-0.21, 1.29, 35.87], [1.39, 6.01, 35.79], [1.31, 8.03, 35.35], [-0.23, 3.29, 35.44], [3.35, 7.94, 34.82], [1.75, 3.3, 34.9], [-2.61, 3.6, 34.23], [2.08, 5.13, 34.05], [-0.97, 3.63, 33.99], [3.73, 5.24, 33.86], [4.2, 6.73, 33.36], [-0.54, 5.14, 33.57], [-0.49, 0.9, 32.93], [0.89, 5.62, 32.97], [-0.48, 2.53, 32.92], [1.03, 7.23, 32.8], [2.89, 7.68, 32.03], [-3.06, 3.35, 31.62], [-1.12, 3.38, 31.2], [-3.08, 4.72, 50.91], [-3.44, 6.53, 50.79], [-1.59, 6.52, 50.08], [-5.78, 6.67, 49.45], [-1.05, 8.33, 49.48], [-4.13, 6.77, 49.38], [0.63, 8.37, 49.48], [1.02, 9.87, 48.79], [-3.7, 8.34, 48.84], [-3.76, 4.03, 48.38], [-2.16, 8.79, 48.4], [-3.69, 5.68, 48.13], [-2.12, 10.41, 48.13], [-1.79, 6.0, 47.44], [-0.22, 10.71, 47.5], [6.02, 6.44, 46.91], [-1.85, 8.01, 46.92], [-4.54, 6.38, 46.45], [0.16, 7.92, 46.46], [-4.21, 8.27, 45.65], [0.49, 9.84, 45.65], [-2.57, 8.34, 45.5], [2.14, 9.91, 45.5], [-3.7, 5.14, 45.0], [-2.13, 9.85, 45.0], [-2.18, 5.59, 44.52], [-0.61, 10.3, 44.52], [-2.1, 7.23, 44.37], [-0.53, 11.94, 44.37], [-0.22, 7.56, 43.55], [-4.93, 5.99, 43.55], [1.31, 1.74, 43.08], [-0.26, 9.59, 43.08], [-2.95, 7.95, 42.61], [1.76, 9.52, 42.61], [-2.63, 9.84, 41.79], [-4.2, 5.13, 41.79], [-0.99, 9.92, 41.64], [-2.56, 5.21, 41.64], [-2.12, 6.72, 41.14], [-0.55, 11.43, 41.14], [-0.6, 7.17, 40.67], [-5.31, 5.6, 40.67], [-0.52, 8.81, 40.52], [-5.23, 7.24, 40.52], [1.37, 9.14, 39.7], [-3.34, 7.57, 39.7], [2.89, 3.32, 39.23], [1.32, 11.17, 39.23], [-1.37, 9.53, 38.76], [-2.94, 4.82, 38.76], [-1.05, 11.42, 37.94], [-2.62, 6.71, 37.94], [0.59, 11.5, 37.78], [-0.98, 6.79, 37.78], [-0.53, 8.3, 37.29], [-5.24, 6.73, 37.29], [0.98, 8.75, 36.79], [-3.72, 7.19, 36.83], [1.05, 10.39, 36.65], [-3.64, 8.82, 36.67], [-3.36, 4.44, 35.89], [-1.75, 9.17, 35.8], [4.45, 4.91, 35.35], [-3.38, 6.43, 35.44], [0.22, 11.06, 34.81], [-1.39, 6.43, 34.87], [-5.76, 6.72, 34.2], [-1.06, 8.28, 34.07], [-4.12, 6.77, 33.99], [0.59, 8.37, 33.86], [1.09, 9.86, 33.38], [-3.7, 8.3, 33.63], [-3.6, 4.05, 32.94], [-2.27, 8.79, 33.02], [-3.62, 5.68, 32.91], [-2.08, 10.39, 32.8], [-0.25, 10.75, 31.98], [0.0, 0.19, 31.59], [-4.35, 6.67, 31.25]], "relaxed_positions_A": [[3.84, 3.96, 6.69], [-0.7, 7.1, 6.7], [-0.21, 3.19, 7.66], [-2.92, 6.32, 7.66], [2.44, 2.52, 7.98], [0.7, 5.67, 7.99], [3.85, 5.58, 9.97], [-0.7, 8.72, 9.97], [-6.21, 6.25, 10.49], [3.08, 3.11, 10.49], [-3.83, 6.97, 11.28], [0.69, 3.83, 11.28], [3.82, 3.82, 13.03], [-0.68, 6.96, 13.03], [0.0, 3.14, 13.71], [-3.14, 6.28, 13.71], [2.46, 2.46, 14.4], [0.68, 5.6, 14.4], [3.82, 5.6, 16.17], [-0.68, 8.74, 16.17], [0.0, 0.0, 16.85], [3.14, 3.14, 16.85], [-3.82, 6.96, 17.54], [0.68, 3.82, 17.54], [3.82, 3.82, 19.31], [-0.68, 6.96, 19.31], [0.0, 3.14, 19.99], [-3.14, 6.28, 19.99], [2.46, 2.46, 20.68], [0.68, 5.6, 20.68], [3.82, 5.6, 22.45], [-0.68, 8.74, 22.45], [0.0, 0.0, 23.13], [3.14, 3.14, 23.13], [-3.82, 6.96, 23.82], [0.68, 3.82, 23.82], [3.76, 3.82, 25.62], [-0.77, 6.88, 25.6], [-0.09, 3.12, 26.31], [-3.22, 6.16, 26.39], [2.4, 2.47, 27.04], [0.62, 5.5, 26.95], [3.94, 5.52, 28.75], [-0.48, 8.59, 28.41], [5.81, 6.75, 29.81], [-2.68, 9.39, 29.18], [-2.07, 7.9, 31.08], [0.98, 4.79, 30.86], [-2.44, 3.96, 6.69], [-0.7, 0.82, 6.7], [-0.21, 9.47, 7.66], [3.36, 6.32, 7.66], [2.44, 8.8, 7.98], [-5.58, 5.67, 7.99], [-2.43, 5.58, 9.97], [-0.7, 2.44, 9.97], [0.07, 6.25, 10.49], [3.08, 9.39, 10.49], [2.45, 6.97, 11.28], [0.69, 10.11, 11.28], [-2.46, 3.82, 13.03], [5.6, 6.96, 13.03], [0.0, 9.42, 13.71], [3.14, 6.28, 13.71], [2.46, 8.74, 14.4], [0.68, 11.88, 14.4], [-2.46, 5.6, 16.17], [-0.68, 2.46, 16.17], [0.0, 6.28, 16.85], [-3.14, 3.14, 16.85], [2.46, 6.96, 17.54], [0.68, 10.1, 17.54], [-2.46, 3.82, 19.31], [5.6, 6.96, 19.31], [0.0, 9.42, 19.99], [3.14, 6.28, 19.99], [2.46, 8.74, 20.68], [0.68, 11.88, 20.68], [-2.46, 5.6, 22.45], [-0.68, 2.46, 22.45], [0.0, 6.28, 23.13], [-3.14, 3.14, 23.13], [2.46, 6.96, 23.82], [0.68, 10.1, 23.82], [-2.47, 3.8, 25.6], [-0.68, 0.7, 25.58], [0.1, 9.52, 26.18], [3.18, 6.31, 26.24], [2.44, 8.68, 26.91], [-5.66, 5.66, 27.04], [-2.92, 5.78, 28.93], [-0.84, 2.65, 28.93], [-0.54, 6.11, 29.11], [-3.17, 3.45, 29.63], [2.44, 6.87, 30.0], [0.67, 9.99, 29.94], [0.17, 1.63, 50.97], [-0.18, 3.43, 50.85], [1.67, 3.42, 50.15], [-2.53, 3.57, 49.52], [2.21, 5.23, 49.54], [-0.88, 3.67, 49.44], [3.89, 5.27, 49.54], [4.27, 6.77, 48.85], [-0.44, 5.24, 48.91], [-0.51, 0.93, 48.44], [1.1, 5.69, 48.46], [-0.44, 2.58, 48.2], [1.14, 7.32, 48.2], [1.46, 2.9, 47.51], [3.03, 7.61, 47.56], [3.0, 9.62, 46.97], [1.41, 4.91, 46.99], [-1.29, 3.28, 46.51], [3.42, 4.82, 46.53], [-0.96, 5.17, 45.71], [3.75, 6.74, 45.71], [0.68, 5.24, 45.57], [5.39, 6.81, 45.56], [-0.44, 2.04, 45.06], [1.13, 6.75, 45.06], [1.07, 2.49, 44.59], [2.64, 7.2, 44.59], [1.15, 4.13, 44.43], [2.72, 8.84, 44.43], [3.04, 4.46, 43.61], [-1.67, 2.89, 43.61], [-1.72, 4.92, 43.14], [2.99, 6.49, 43.14], [0.31, 4.85, 42.67], [5.02, 6.42, 42.67], [0.63, 6.74, 41.85], [-0.94, 2.03, 41.85], [2.26, 6.82, 41.7], [0.69, 2.11, 41.7], [1.14, 3.62, 41.21], [2.71, 8.33, 41.21], [2.66, 4.08, 40.73], [-2.05, 2.51, 40.73], [2.74, 5.71, 40.58], [-1.97, 4.14, 40.58], [4.62, 6.04, 39.76], [-0.09, 4.47, 39.76], [-0.13, 6.5, 39.29], [4.58, 8.07, 39.29], [1.89, 6.43, 38.82], [0.32, 1.72, 38.82], [2.21, 8.32, 38.0], [0.64, 3.61, 38.0], [3.85, 8.41, 37.85], [2.28, 3.7, 37.85], [2.72, 5.2, 37.36], [-1.99, 3.63, 37.36], [4.24, 5.66, 36.86], [-0.47, 4.09, 36.89], [4.31, 7.3, 36.72], [-0.39, 5.73, 36.73], [-0.09, 1.34, 35.9], [1.52, 6.05, 35.86], [1.44, 8.08, 35.41], [-0.11, 3.36, 35.48], [3.52, 8.0, 34.88], [1.9, 3.35, 34.95], [-2.47, 3.65, 34.26], [2.23, 5.2, 34.08], [-0.83, 3.69, 34.03], [3.88, 5.3, 33.91], [4.37, 6.79, 33.41], [-0.4, 5.2, 33.59], [-0.33, 0.96, 32.96], [1.03, 5.71, 33.05], [-0.32, 2.61, 32.93], [1.18, 7.3, 32.85], [3.1, 7.74, 32.02], [-2.94, 3.41, 31.66], [-0.95, 3.38, 31.23], [-2.97, 4.76, 50.97], [-3.32, 6.57, 50.85], [-1.47, 6.56, 50.15], [-5.67, 6.71, 49.52], [-0.93, 8.37, 49.54], [-4.02, 6.81, 49.44], [0.75, 8.41, 49.54], [1.13, 9.91, 48.85], [-3.58, 8.38, 48.91], [-3.65, 4.07, 48.44], [-2.04, 8.83, 48.46], [-3.58, 5.72, 48.2], [-2.0, 10.46, 48.2], [-1.68, 6.04, 47.51], [-0.11, 10.75, 47.56], [6.14, 6.48, 46.97], [-1.73, 8.05, 46.99], [-4.43, 6.42, 46.51], [0.28, 7.96, 46.53], [-4.1, 8.31, 45.71], [0.61, 9.88, 45.71], [-2.46, 8.38, 45.57], [2.25, 9.95, 45.56], [-3.58, 5.18, 45.06], [-2.01, 9.89, 45.06], [-2.07, 5.63, 44.59], [-0.5, 10.34, 44.59], [-1.99, 7.27, 44.43], [-0.42, 11.98, 44.43], [-0.1, 7.6, 43.61], [-4.81, 6.03, 43.61], [1.42, 1.78, 43.14], [-0.15, 9.63, 43.14], [-2.83, 7.99, 42.67], [1.88, 9.56, 42.67], [-2.51, 9.88, 41.85], [-4.08, 5.17, 41.85], [-0.88, 9.96, 41.7], [-2.45, 5.25, 41.7], [-2.0, 6.76, 41.21], [-0.43, 11.47, 41.21], [-0.48, 7.22, 40.73], [-5.19, 5.65, 40.73], [-0.4, 8.85, 40.58], [-5.11, 7.28, 40.58], [1.48, 9.18, 39.76], [-3.23, 7.61, 39.76], [3.01, 3.37, 39.29], [1.44, 11.21, 39.29], [-1.25, 9.57, 38.82], [-2.82, 4.86, 38.82], [-0.93, 11.46, 38.0], [-2.5, 6.75, 38.0], [0.71, 11.55, 37.85], [-0.86, 6.84, 37.85], [-0.42, 8.34, 37.36], [-5.13, 6.77, 37.36], [1.1, 8.79, 36.86], [-3.61, 7.23, 36.88], [1.16, 10.43, 36.72], [-3.53, 8.87, 36.73], [-3.23, 4.47, 35.92], [-1.63, 9.21, 35.88], [4.57, 4.97, 35.4], [-3.26, 6.48, 35.48], [0.36, 11.12, 34.88], [-1.24, 6.49, 34.93], [-5.62, 6.78, 34.23], [-0.91, 8.35, 34.13], [-3.97, 6.83, 34.02], [0.74, 8.43, 33.92], [1.23, 9.92, 33.44], [-3.55, 8.36, 33.65], [-3.48, 4.11, 32.98], [-2.11, 8.86, 33.08], [-3.5, 5.74, 32.93], [-1.94, 10.46, 32.85], [-0.1, 10.8, 31.98], [0.17, 0.25, 31.61], [-4.12, 6.54, 31.11]], "largest_force_eV_per_A": 0.065}, "notes_on_the_results": {"warnings": ["Alone, the slab of CuPN₂ carries a field, by which its bare levels were moved 0.15 eV.", "Alone, the slab of CuPN₂ has states deep in its gap, as a face that isn't fully reconstructed does. Its bare levels, the dipole and the work may therefore be far from a real surface's, and so may the line-up where the crystals hardly bond.", "The joined cell has next to no gap in r²SCAN, so the offsets depend on how the states there are filled.", "The joined cell has rearranged, moving an atom of Se in ZnSe₂ by 2.2 Å, and another search could end elsewhere."]}, "run_times": ["structure search with the learned potential PET-MAD and D3 (256 atoms): 579 s on 16 vCPUs (AMD EPYC).", "r²SCAN+rVV10 potentials and edges of a bulk crystal in our DFT code, 2 runs (8 to 12 atoms): 4 to 6 s each on 16 vCPUs (AMD EPYC).", "HSE06 band edges of a bulk crystal in our DFT code, 2 runs (8 to 12 atoms): 8 to 35 s each on 16 vCPUs (AMD EPYC, Intel Xeon).", "r²SCAN+rVV10 relaxation of a slab in our DFT code, 3 runs (96 to 256 atoms): 69 to 3,777 s each on 16 vCPUs (AMD EPYC, Intel Xeon).", "r²SCAN+rVV10 single point of a slab in our DFT code (256 atoms): 970 s on 60 vCPUs (Intel Xeon).", "r²SCAN+rVV10 single point of a slab in our DFT code, 2 runs (96 to 160 atoms): 164 to 592 s each on 16 vCPUs (Intel Xeon)."]}